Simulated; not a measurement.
{"formula": "CrPuS3", "space_group": "Pnma", "property": "orbital make-up of the electronic states", "method": {"name": "r²SCAN, with Löwdin's projections of the states", "program": "our DFT code", "known_error": "In our tests on 61 crystals, our DFT code and VASP agreed within 0.05 eV on a centre and 1 point on a share nine times in ten, but another choice of orbitals often changes a share by 10 to 60% of itself, and typically moves a centre by 0.1 eV, or by 0.3 for an early metal's d and 0.7 for a metal's p."}, "notes": ["Our DFT code projects the states on free atoms' orbitals, made orthogonal by Löwdin's method, and our own script averages over energy, so counts and shares are approximate.", "A shell's centre is the mean energy of the middle 80% of its filled states, over all its element's atoms, and its marks are the means around their 10% and 90% points. Its count includes its share of the bonds, so a formally empty shell has one too.", "Energies are from the Fermi level, and states are counted down to −12 eV, or −17 for Cr 3d, Pu 6d and S 3p. A shell may have gaps between its marks, so its centre is a mean and needn't be a level. Weight in a distant band can pull a mark far out, and the centre too.", "In reality the 5f states of Pu are much changed by spin–orbit coupling and by correlation, which are left out, so their figures are only a rough guide.", "Densities of states are of both spins, and are converged to about 5%, except beside narrow peaks and in dips. Those at the Fermi level are averaged over about 0.1 eV, so beside a steep edge they take in its tail.", "The rest of the states lies in shells that aren't named, such as most elements' outer s, or in no orbital, as between the atoms. Most metals' empty p shells aren't projected on, so their neighbours' counts and shares take in part of that weight.", "The d shell of Pu is wide enough to take in part of the neighbours' states, so its weight in the filled states and at the Fermi level can be too high.", "The remaining notes are on the crystal's structure and ground state.", "A partly filled 5f shell has several states in r²SCAN, and a calculation can end in one that is up to 0.1 eV per atom above the lowest, with another gap and another ranking of the magnetic orders.", "r²SCAN puts the filled 5f levels of plutonium too high and the empty ones too low, which can close a gap, and then makes its magnetic order unreliable.", "r²SCAN can give a metal moments that are too large, or that the real one lacks, and can choose the wrong order."], "caution": "The crystal's structure or ground state is in some doubt; see the notes after the results.", "structure": {"cell": {"a": 7.645, "b": 3.743, "c": 13.045}, "sites": [["Cr", "4c", 0.1545, 0.25, 0.0529], ["Pu", "4c", 0.4069, 0.25, 0.8298], ["S", "4c", 0.0197, 0.25, 0.8886], ["S", "4c", 0.1604, 0.25, 0.4968], ["S", "4c", 0.3055, 0.25, 0.2114]], "relaxed_in": "r²SCAN", "starting_structure": "a guess, made by putting other elements into another crystal's structure, and relaxing or resizing it with learned potentials"}, "values": {"filled_shells": {"Cr 3d": {"electrons_per_atom": 4.7, "centre_eV": -2.79, "lower_mark_eV": -5.9, "upper_mark_eV": -1.3}, "Pu 6d": {"electrons_per_atom": 2.1, "centre_eV": null, "lower_mark_eV": null, "upper_mark_eV": -1.9}, "Pu 5f": {"electrons_per_atom": 5.3, "centre_eV": -1.14, "lower_mark_eV": -2.4, "upper_mark_eV": -0.3}, "S 3p": {"electrons_per_atom": 4.5, "centre_eV": -3.54, "lower_mark_eV": -5.5, "upper_mark_eV": -1.5}}, "states_at_the_fermi_level_per_eV_per_atom": 0.077, "mean_states_per_eV_per_atom_in_ranges_from_the_fermi_level": {"−1.5 to 0 eV": 0.75, "−0.3 to 0 eV": 0.53, "0 to 0.3 eV": 0.091, "0 to 1.5 eV": 0.52}, "shares_at_the_fermi_level_percent": {"Pu 5f": 81, "S 3p": 11, "Pu 6d": 6, "Cr 3d": 2, "the rest": 1}, "states_at_the_fermi_level_per_eV_per_atom_of_its_element": {"Cr 3d": 0.009, "Pu 6d": 0.022, "Pu 5f": 0.31, "S 3p": 0.014}}, "ground_state": {"method": "r²SCAN", "program": "our DFT code", "energy_above_hull_meV_per_atom": 2, "magnetic_order": "ferrimagnetic", "kind_of_order_is_decided_in_this_method": false}, "notes_on_the_results": {"notes": ["Part of Pu 6d lies far down, among the s bands, which pull its lower mark down to −13.3 eV, and can pull its centre too, which comes out at −5.80 eV, so neither is given as a value.", "Within 1.5 eV of the Fermi level the density of states, per eV and atom and averaged over about 0.1 eV, is highest (1.51) at the lower end of that range. Within 1.5 eV of the Fermi level it is lowest (0.064) at +0.90 eV.", "The remaining notes are on the crystal's structure and ground state.", "The ground state's moments on plutonium are the spins alone, without the orbital moments that spin–orbit coupling brings. The real moments on plutonium, and their order, may be quite different, or they may vanish.", "The magnetic order is undecided, since the lowest states are too close to rank with confidence.", "The ground state's bands, in r²SCAN, touch or overlap only slightly, and that functional can close a real gap.", "Spin–orbit coupling takes the ground state's density of states at the Fermi level from 0.08 to 0.29 per eV per atom."]}, "run_times": {"this_property": ["Our DFT code, r²SCAN single point with density of states (20 atoms, 150 k-points, 810-point k-mesh for the density of states, spin-polarised): 8.0 min on 16 vCPUs (Intel Xeon)."]}}